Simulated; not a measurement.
{"material": "I4/m Ba₂CaWO₆(110) on Pm-3m PbTiO₃(100)", "family": "junctions of semiconductors and insulators", "design": {"substrate": "PbTiO3 Pm-3m", "film": "Ba2CaWO6", "fit": 1}, "method": "One abrupt interface between two stoichiometric slabs in vacuum, at 0 K, with the film strained to the substrate. Indices are on the axes of each space group's standard setting. Each crystal was relaxed beforehand in r²SCAN+rVV10 in VASP. The learned potential PET-MAD ranked its faces and endings, and with D3 chose the arrangement, and but for magnetic metals and some other magnets set the film's thinning and inner displacements and each slab's far face, which DFT holds as they are. r²SCAN+rVV10 in our DFT code (PAW, 480 eV, dipole correction) relaxed up to 6 Å on each side of the interface, and the same atoms of each slab alone, for up to three pairs of endings. The values are those of the pair with the highest work of separation less the cost of its two cuts, which is the potential's less what the bare slabs gain in DFT. Band edges are those of the unstrained bulk crystals in HSE06, plus any spin–orbit shift from r²SCAN in VASP, lined up by the atoms' potentials in each slab's middle, and followed to the interface along any field there.", "check_against_measurements": {"summary": "The valence offsets were compared with published measurements on 103 pairs, whatever face was measured, and the conduction offsets on 40, many of them derived from measured gaps. They were 0.91 and 0.93 eV off (root mean square). Half of the valence offsets were within 0.38 eV, but 19 missed by over 1 eV, and the worst by 3.9 eV. Sorted afterwards, those with a face that is said to be made neutral by a partly filled plane, or with a warning of a field, did no better than predicting no change, and those with a gap of over 6 eV were about 1.2 eV off. The work and the dipole are unchecked. About a fifth of the library was added after this comparison: most of its magnets, ordered alloys and semimetals, every crystal of over 24 atoms, and those with Pr, Nd or a noble gas.", "properties": {"valence offset": {"bar": "missed, with a mean error in a change of 0.92 eV, against a bar of 0.35 and 1.76 for predicting no change", "least_change_taken_as_resolved": "0.95 eV"}, "conduction offset": {"bar": "missed, with a mean error in a change of 0.70 eV, against a bar of 0.35 and 1.42 for predicting no change", "least_change_taken_as_resolved": "0.95 eV"}}}, "known_limit": "Our DFT code often warns that a k-mesh, which is shifted off Γ, lacks the crystal's symmetry. For 107 bulk crystals with that warning, the HSE06 gaps were within 0.1 eV of VASP's. Its effect on the slabs is untested.", "warnings": ["Nothing tests how far the two crystals would react in time, or whether this interface could be grown. Other faces, endings or oxygen contents can give very different values."], "substrate": {"formula": "PbTiO3", "space_group": "Pm-3m", "lattice_lengths_A": [3.93, 3.93, 3.93], "face": "(100)", "cells_in_the_ending": 1, "outer_planes_before_relaxing": "TiO₂, PbO at 2.0 Å", "on_the_relaxed_bare_face": "each element's outermost atom lies at a depth of 0.0 Å for O, 0.2 Å for Ti and 1.8 Å for Pb", "hse06_gap_eV": 2.71, "r2scan_rvv10_gap_without_spin_orbit_coupling_eV": 1.91, "spin_orbit_coupling_included": true, "bare_ionisation_energy_eV": 6.41, "bare_electron_affinity_eV": 3.71}, "film": {"formula": "Ba2CaWO6", "space_group": "I4/m", "lattice_lengths_A": [5.925, 5.925, 8.382], "face": "(110)", "cells_in_the_ending": 1, "outer_planes_before_relaxing": "CaWO₄, Ba₂O at 2.1 Å, O at 2.3 Å", "on_the_relaxed_bare_face": "each element's outermost atom lies at a depth of 0.0 Å for O, 0.1 Å for Ca, 0.4 Å for W and 2.1 Å for Ba", "note": "The lattice lengths are the unstrained crystal's, and the bare levels the strained film's.", "hse06_gap_eV": 4.25, "r2scan_rvv10_gap_without_spin_orbit_coupling_eV": 3.27, "spin_orbit_coupling_included": true, "bare_ionisation_energy_eV": 6.58, "bare_electron_affinity_eV": 2.34}, "fit": "2 cells of Ba₂CaWO₆(110) on 5 of PbTiO₃(100), with [001] along [012], in 77.2 Å² and 225 atoms; the film is strained by +4.9% and +4.8% in the plane and −2.0% along its normal", "values": {"valence_offset_eV": -0.95, "conduction_offset_eV": 0.59, "work_of_separation_J_per_m2": 1.49, "shortest_distance_across_A": 1.96, "interface_dipole_eV": -0.78, "alignment": "straddling (type I), with the lower conduction edge in PbTiO₃ and the higher valence edge in PbTiO₃"}, "standard_errors": {"work_of_separation_J_per_m2": 0.01, "valence_offset_eV": 0.24, "conduction_offset_eV": 0.24, "interface_dipole_eV": 0.76, "shortest_distance_across_A": 0.06}, "definitions": {"valence_offset_eV": "The film's valence edge less the substrate's.", "conduction_offset_eV": "The film's conduction edge less the substrate's.", "work_of_separation_J_per_m2": "The energy to part the interface into two relaxed slabs, with the film still strained.", "shortest_distance_across_A": "The shortest distance between an atom of the substrate and one of the film.", "interface_dipole_eV": "How far joining raises the film's levels against the substrate's, from where a common vacuum level puts them.", "standard_errors": "Rough allowances for tied endings, a field in a slab, charge in r²SCAN's bands or a semimetal's gap on the k-mesh. They aren't statistical, and leave out the method's own error."}, "search": ["the learned potential PET-MAD, with D3's dispersion, relaxed 64 placings of 4 pairs of endings, and has a work of separation of 1.45 J/m² for this one", "PbTiO₃ ends, before relaxing and in one cell of its face, in TiO₂, PbO at 2.0 Å", "Ba₂CaWO₆ ends, before relaxing and in one cell of its face, in CaWO₄, Ba₂O at 2.1 Å, O at 2.3 Å"], "other_endings": ["in the same DFT with Ba₂CaWO₆ ending in Ba₂O, O at 0.3 Å, CaWO₄ at 2.3 Å, which ranks 0.01 J/m² behind: valence offset −1.43 eV, conduction offset +0.11 eV, dipole −2.29 eV and work of separation 1.47 J/m², with a bare ionisation energy of 5.55 eV for Ba₂CaWO₆ and O–Ti nearest across (its joined cell's furthest atom, of O, moved 0.97 Å; less sure, for the start of a reaction or of mixing)", "in the same DFT with PbTiO₃ ending in PbO, TiO₂ at 2.0 Å, which ranks 0.64 J/m² behind: valence offset −0.96 eV, conduction offset +0.57 eV, dipole +0.39 eV and work of separation 0.85 J/m², with a bare ionisation energy of 5.23 eV for PbTiO₃ and W–O nearest across (its joined cell's furthest atom, of Pb, moved 0.71 Å)", "another pair of endings ties with the first, in this ranking or in the potential's alone, so its values could have come first"], "bonding": "shortest distance across 1.96 Å (O–Ti, the film's atom first); contacts within 1.17 times their covalent radii and 0.7 Å of both atoms' shortest: O–Ti 5.2 per nm² at 1.96–2.00 Å, W–O 2.6 per nm² at 2.03–2.04 Å, Ca–O 7.8 per nm² at 2.49–2.72 Å, Ca–Ti 1.3 per nm² at 2.79 Å", "structure": {"cell_A": [[3.93, 7.859, 0.0], [-7.859, 3.93, 0.0], [0.0, 0.0, 51.84]], "symbols": "Pb O Ti O O Pb O Ti O O Pb O Ti O O Pb O Ti O O Pb O Ti O O Pb O Ti O O Pb O Ti O O Pb O Ti O O Pb O Ti O O Pb O Ti O O Pb O Ti O O Pb O Ti O O Pb O Ti O O Pb O Ti O O Pb O Ti O O Pb O Ti O O Pb O Ti O O Pb O Ti O O Pb O Ti O O Pb O Ti O O Pb O Ti O O Pb O Ti O O Pb O Ti O O Pb O Ti O O Pb O Ti O O O Ba Ba O O Ca W O O O O Ba Ba O O Ca W O O O O Ba Ba O O Ca W O O O O Ba Ba O O Ca W O O O O Ba Ba O O Ca W O O O O Ba Ba O O Ca W O O O O Ba Ba O O Ca W O O O O Ba Ba O O Ca W O O O O Ba Ba O O Ca W O O O O Ba Ba O O Ca W O O O", "substrate_atoms": 125, "positions_from_the_learned_potential_A": [[-3.49, 3.98, 6.74], [-2.1, 5.89, 6.73], [-1.84, 5.92, 8.6], [-3.97, 5.86, 8.65], [-2.09, 3.92, 8.61], [-3.72, 3.96, 10.65], [-2.05, 5.88, 10.62], [-1.96, 5.89, 12.58], [-3.93, 5.89, 12.58], [-1.96, 3.93, 12.58], [-3.93, 3.93, 14.55], [-1.96, 5.89, 14.55], [-1.96, 5.89, 16.51], [-3.93, 5.89, 16.51], [-1.96, 3.93, 16.51], [-3.93, 3.93, 18.48], [-1.96, 5.89, 18.48], [-2.07, 5.93, 20.44], [-3.91, 5.84, 20.37], [-1.92, 3.9, 20.39], [-3.86, 3.86, 22.45], [-2.04, 5.68, 22.48], [-2.23, 5.99, 24.47], [-4.05, 5.92, 24.54], [-1.95, 3.9, 24.62], [-3.49, 7.91, 6.74], [-2.1, 9.82, 6.73], [-1.84, 9.85, 8.6], [-3.97, 9.79, 8.65], [-2.09, 7.85, 8.61], [-3.72, 7.89, 10.65], [-2.05, 9.81, 10.62], [-1.96, 9.82, 12.58], [-3.93, 9.82, 12.58], [-1.96, 7.86, 12.58], [-3.93, 7.86, 14.55], [-1.96, 9.82, 14.55], [-1.96, 9.82, 16.51], [-3.93, 9.82, 16.51], [-1.96, 7.86, 16.51], [-3.93, 7.86, 18.48], [-1.96, 9.82, 18.48], [-1.99, 9.91, 20.44], [-3.89, 9.77, 20.4], [-1.94, 7.81, 20.5], [-3.86, 8.09, 22.43], [-2.06, 9.83, 22.47], [-1.83, 10.01, 24.48], [-3.85, 9.81, 24.65], [-1.88, 7.76, 24.28], [-7.42, 3.98, 6.74], [-6.03, 5.89, 6.73], [-5.77, 5.92, 8.6], [-0.04, 1.93, 8.65], [-6.02, 3.92, 8.61], [-7.65, 3.96, 10.65], [-5.98, 5.88, 10.62], [-5.89, 5.89, 12.58], [0.0, 1.96, 12.58], [-5.89, 3.93, 12.58], [0.0, 0.0, 14.55], [-5.89, 5.89, 14.55], [-5.89, 5.89, 16.51], [0.0, 1.96, 16.51], [-5.89, 3.93, 16.51], [0.0, 0.0, 18.48], [-5.89, 5.89, 18.48], [-5.96, 5.97, 20.34], [0.03, 1.95, 20.41], [-5.88, 3.9, 20.39], [3.8, 7.78, 22.42], [-5.78, 5.84, 22.27], [-5.96, 5.99, 23.97], [0.06, 1.88, 24.25], [-5.78, 3.99, 24.44], [0.44, 3.98, 6.74], [1.83, 5.89, 6.73], [2.09, 5.92, 8.6], [-0.04, 5.86, 8.65], [1.84, 3.92, 8.61], [0.21, 3.96, 10.65], [1.88, 5.88, 10.62], [1.96, 5.89, 12.58], [-0.0, 5.89, 12.58], [1.96, 3.93, 12.58], [0.0, 3.93, 14.55], [1.96, 5.89, 14.55], [1.96, 5.89, 16.51], [-0.0, 5.89, 16.51], [1.96, 3.93, 16.51], [0.0, 3.93, 18.48], [1.96, 5.89, 18.48], [1.9, 5.91, 20.45], [0.04, 5.85, 20.5], [-5.85, 7.84, 20.4], [-0.26, 4.05, 22.5], [2.2, 5.89, 22.43], [1.86, 5.78, 24.4], [0.09, 5.97, 24.29], [1.94, 3.9, 24.27], [0.44, 7.91, 6.74], [-2.1, 1.96, 6.73], [-1.84, 1.99, 8.6], [-0.04, 9.79, 8.65], [1.84, 7.85, 8.61], [0.21, 7.89, 10.65], [-2.05, 1.95, 10.62], [-1.96, 1.96, 12.58], [-0.0, 9.82, 12.58], [1.96, 7.86, 12.58], [0.0, 7.86, 14.55], [-1.96, 1.96, 14.55], [-1.96, 1.96, 16.51], [-0.0, 9.82, 16.51], [1.96, 7.86, 16.51], [0.0, 7.86, 18.48], [-1.96, 1.96, 18.48], [-2.0, 1.99, 20.45], [0.02, 9.81, 20.46], [2.04, 7.85, 20.46], [-0.13, 7.89, 22.55], [-1.95, 2.1, 22.43], [-1.86, 1.8, 24.43], [-0.0, 9.69, 24.31], [1.95, 7.87, 24.28], [0.76, 7.38, 45.11], [-0.99, 0.61, 44.77], [-4.69, 3.02, 44.78], [-4.02, 9.75, 44.83], [-2.01, 8.76, 43.19], [-5.8, 5.74, 43.01], [-3.74, 9.63, 42.96], [-4.62, 7.87, 42.93], [-6.8, 3.53, 42.96], [2.37, 6.56, 42.67], [-3.48, 9.52, 41.06], [-4.8, 2.75, 40.87], [-0.84, 0.84, 40.86], [-0.05, 7.74, 40.75], [1.87, 6.81, 38.99], [-3.81, 9.65, 38.86], [-5.77, 5.72, 38.86], [-6.64, 3.97, 38.83], [-4.89, 7.48, 38.89], [-1.63, 8.56, 38.74], [0.27, 7.66, 36.97], [-0.87, 0.79, 36.81], [-4.78, 2.79, 36.81], [-3.95, 9.69, 36.65], [-2.06, 8.77, 34.88], [-5.77, 5.72, 34.76], [-3.81, 9.65, 34.76], [-4.68, 7.9, 34.73], [-6.85, 3.55, 34.79], [2.3, 6.6, 34.63], [-3.66, 9.63, 32.86], [-4.8, 2.76, 32.7], [-0.85, 0.82, 32.7], [-0.02, 7.73, 32.55], [1.86, 6.9, 30.74], [-3.84, 9.62, 30.69], [-5.8, 5.7, 30.66], [-6.59, 3.92, 30.64], [-4.96, 7.49, 30.71], [-1.71, 8.48, 30.55], [0.13, 7.72, 28.67], [-0.89, 0.8, 28.64], [-4.87, 2.64, 28.76], [-4.15, 9.82, 28.53], [-1.9, 9.42, 26.35], [-0.05, 7.78, 26.12], [-3.88, 9.71, 26.68], [-4.08, 7.91, 26.85], [-7.19, 3.65, 26.92], [2.09, 6.14, 26.33], [-5.13, 5.41, 45.11], [-2.95, 6.5, 44.77], [1.21, 4.99, 44.78], [-2.06, 3.86, 44.83], [-0.05, 2.87, 43.19], [0.1, 7.71, 43.01], [-1.77, 3.73, 42.96], [-2.66, 1.97, 42.93], [-0.91, 5.5, 42.96], [-3.52, 4.6, 42.67], [-1.52, 3.63, 41.06], [1.1, 4.72, 40.87], [-2.81, 6.74, 40.86], [-5.94, 5.78, 40.75], [-4.02, 4.84, 38.99], [-1.84, 3.75, 38.86], [0.12, 7.69, 38.86], [-0.75, 5.93, 38.83], [-2.92, 1.58, 38.89], [0.34, 2.67, 38.74], [-5.63, 5.7, 36.97], [-2.84, 6.69, 36.81], [1.11, 4.75, 36.81], [-1.99, 3.8, 36.65], [-0.09, 2.88, 34.88], [0.12, 7.68, 34.76], [-1.84, 3.76, 34.76], [-2.71, 2.0, 34.73], [-0.96, 5.51, 34.79], [-3.59, 4.64, 34.63], [-1.7, 3.73, 32.86], [1.09, 4.72, 32.7], [-2.82, 6.72, 32.7], [-5.92, 5.76, 32.55], [-4.01, 4.87, 30.75], [-1.85, 3.72, 30.68], [0.09, 7.66, 30.62], [-0.7, 5.91, 30.65], [-3.04, 1.63, 30.64], [0.28, 2.56, 30.58], [-5.69, 5.76, 28.76], [-2.85, 6.56, 28.7], [1.18, 4.64, 28.61], [-1.61, 3.99, 28.52], [0.01, 3.44, 26.65], [-5.51, 5.17, 26.61], [-1.76, 3.85, 26.66], [-2.15, 1.93, 26.35], [-1.61, 5.79, 26.34], [-3.64, 4.1, 27.0]], "relaxed_positions_A": [[-3.49, 3.98, 6.74], [-2.1, 5.89, 6.73], [-1.84, 5.92, 8.6], [-3.97, 5.86, 8.65], [-2.09, 3.92, 8.61], [-3.72, 3.96, 10.65], [-2.05, 5.88, 10.62], [-1.96, 5.89, 12.58], [-3.93, 5.89, 12.58], [-1.96, 3.93, 12.58], [-3.93, 3.93, 14.55], [-1.96, 5.89, 14.55], [-1.96, 5.89, 16.51], [-3.93, 5.89, 16.51], [-1.96, 3.93, 16.51], [-3.93, 3.93, 18.48], [-1.96, 5.89, 18.48], [-2.06, 5.93, 20.44], [-3.9, 5.84, 20.37], [-1.92, 3.91, 20.4], [-3.9, 3.89, 22.44], [-2.05, 5.69, 22.48], [-2.21, 5.99, 24.46], [-4.05, 5.91, 24.55], [-1.94, 3.89, 24.62], [-3.49, 7.91, 6.74], [-2.1, 9.82, 6.73], [-1.84, 9.85, 8.6], [-3.97, 9.79, 8.65], [-2.09, 7.85, 8.61], [-3.72, 7.89, 10.65], [-2.05, 9.81, 10.62], [-1.96, 9.82, 12.58], [-3.93, 9.82, 12.58], [-1.96, 7.86, 12.58], [-3.93, 7.86, 14.55], [-1.96, 9.82, 14.55], [-1.96, 9.82, 16.51], [-3.93, 9.82, 16.51], [-1.96, 7.86, 16.51], [-3.93, 7.86, 18.48], [-1.96, 9.82, 18.48], [-2.0, 9.9, 20.43], [-3.89, 9.78, 20.4], [-1.94, 7.81, 20.5], [-3.88, 8.09, 22.46], [-2.05, 9.83, 22.47], [-1.83, 10.0, 24.46], [-3.85, 9.8, 24.64], [-1.89, 7.76, 24.29], [-7.42, 3.98, 6.74], [-6.03, 5.89, 6.73], [-5.77, 5.92, 8.6], [-0.04, 1.93, 8.65], [-6.02, 3.92, 8.61], [-7.65, 3.96, 10.65], [-5.98, 5.88, 10.62], [-5.89, 5.89, 12.58], [0.0, 1.96, 12.58], [-5.89, 3.93, 12.58], [0.0, 0.0, 14.55], [-5.89, 5.89, 14.55], [-5.89, 5.89, 16.51], [0.0, 1.96, 16.51], [-5.89, 3.93, 16.51], [0.0, 0.0, 18.48], [-5.89, 5.89, 18.48], [-5.96, 5.97, 20.35], [0.03, 1.95, 20.43], [-5.87, 3.9, 20.4], [3.8, 7.81, 22.43], [-5.76, 5.82, 22.28], [-5.97, 6.01, 23.99], [0.05, 1.88, 24.25], [-5.78, 3.98, 24.44], [0.44, 3.98, 6.74], [1.83, 5.89, 6.73], [2.09, 5.92, 8.6], [-0.04, 5.86, 8.65], [1.84, 3.92, 8.61], [0.21, 3.96, 10.65], [1.88, 5.88, 10.62], [1.96, 5.89, 12.58], [0.0, 5.89, 12.58], [1.96, 3.93, 12.58], [0.0, 3.93, 14.55], [1.96, 5.89, 14.55], [1.96, 5.89, 16.51], [0.0, 5.89, 16.51], [1.96, 3.93, 16.51], [0.0, 3.93, 18.48], [1.96, 5.89, 18.48], [1.9, 5.92, 20.46], [0.04, 5.86, 20.51], [-5.84, 7.84, 20.41], [-0.26, 4.05, 22.5], [2.19, 5.9, 22.43], [1.86, 5.81, 24.41], [0.08, 5.97, 24.3], [1.95, 3.92, 24.24], [0.44, 7.91, 6.74], [-2.1, 1.96, 6.73], [-1.84, 1.99, 8.6], [-0.04, 9.79, 8.65], [1.84, 7.85, 8.61], [0.21, 7.89, 10.65], [-2.05, 1.95, 10.62], [-1.96, 1.96, 12.58], [0.0, 9.82, 12.58], [1.96, 7.86, 12.58], [0.0, 7.86, 14.55], [-1.96, 1.96, 14.55], [-1.96, 1.96, 16.51], [0.0, 9.82, 16.51], [1.96, 7.86, 16.51], [0.0, 7.86, 18.48], [-1.96, 1.96, 18.48], [-2.01, 1.99, 20.46], [0.02, 9.81, 20.46], [2.03, 7.85, 20.46], [-0.14, 7.9, 22.5], [-1.96, 2.08, 22.43], [-1.89, 1.81, 24.42], [0.0, 9.68, 24.32], [1.95, 7.86, 24.29], [0.77, 7.37, 45.1], [-0.98, 0.6, 44.75], [-4.68, 3.02, 44.77], [-4.02, 9.75, 44.81], [-2.01, 8.76, 43.18], [-5.79, 5.74, 43.0], [-3.73, 9.62, 42.95], [-4.62, 7.86, 42.91], [-6.8, 3.53, 42.95], [2.38, 6.56, 42.66], [-3.48, 9.52, 41.05], [-4.79, 2.75, 40.85], [-0.84, 0.84, 40.85], [-0.04, 7.74, 40.74], [1.88, 6.8, 38.97], [-3.8, 9.65, 38.85], [-5.77, 5.72, 38.85], [-6.64, 3.96, 38.82], [-4.88, 7.47, 38.88], [-1.62, 8.56, 38.72], [0.28, 7.66, 36.96], [-0.86, 0.79, 36.79], [-4.77, 2.78, 36.8], [-3.95, 9.69, 36.64], [-2.05, 8.77, 34.87], [-5.77, 5.72, 34.74], [-3.8, 9.65, 34.74], [-4.67, 7.89, 34.72], [-6.85, 3.54, 34.78], [2.31, 6.6, 34.62], [-3.65, 9.62, 32.85], [-4.79, 2.75, 32.69], [-0.84, 0.82, 32.69], [-0.02, 7.72, 32.53], [1.87, 6.89, 30.74], [-3.83, 9.61, 30.68], [-5.79, 5.7, 30.64], [-6.58, 3.91, 30.63], [-4.95, 7.48, 30.71], [-1.71, 8.47, 30.56], [0.12, 7.71, 28.67], [-0.88, 0.78, 28.63], [-4.87, 2.62, 28.76], [-4.15, 9.8, 28.53], [-1.9, 9.4, 26.36], [-0.06, 7.78, 26.11], [-3.86, 9.7, 26.67], [-4.09, 7.9, 26.85], [-7.17, 3.64, 26.93], [2.1, 6.13, 26.33], [-5.12, 5.41, 45.1], [-2.94, 6.5, 44.75], [1.22, 4.98, 44.77], [-2.05, 3.86, 44.81], [-0.04, 2.86, 43.18], [0.1, 7.7, 43.0], [-1.77, 3.73, 42.95], [-2.65, 1.97, 42.91], [-0.9, 5.49, 42.95], [-3.52, 4.59, 42.66], [-1.51, 3.62, 41.05], [1.1, 4.72, 40.85], [-2.8, 6.73, 40.85], [-5.93, 5.77, 40.74], [-4.02, 4.84, 38.97], [-1.84, 3.75, 38.85], [0.13, 7.68, 38.85], [-0.74, 5.93, 38.82], [-2.92, 1.58, 38.88], [0.34, 2.67, 38.72], [-5.62, 5.69, 36.96], [-2.83, 6.68, 36.79], [1.12, 4.75, 36.8], [-1.98, 3.79, 36.64], [-0.09, 2.87, 34.87], [0.13, 7.68, 34.74], [-1.84, 3.75, 34.74], [-2.71, 2.0, 34.72], [-0.95, 5.51, 34.78], [-3.59, 4.63, 34.62], [-1.69, 3.73, 32.85], [1.1, 4.72, 32.69], [-2.81, 6.71, 32.69], [-5.91, 5.76, 32.53], [-4.0, 4.86, 30.74], [-1.84, 3.71, 30.67], [0.11, 7.65, 30.61], [-0.69, 5.9, 30.66], [-3.03, 1.62, 30.64], [0.29, 2.56, 30.57], [-5.68, 5.75, 28.75], [-2.83, 6.56, 28.72], [1.19, 4.63, 28.61], [-1.58, 4.04, 28.52], [0.02, 3.42, 26.66], [-5.48, 5.16, 26.6], [-1.75, 3.85, 26.66], [-2.14, 1.93, 26.36], [-1.61, 5.79, 26.34], [-3.62, 4.09, 27.03]], "largest_force_eV_per_A": 0.015}, "notes_on_the_results": {"warnings": ["In the slab of Ba₂CaWO₆, the elements' potentials have shifted from the bulk's by amounts that differ by 0.70 eV, and their mean places its edges."]}, "run_times": ["structure search with the learned potential PET-MAD and D3 (225 atoms): 990 s on 16 vCPUs (AMD EPYC).", "r²SCAN+rVV10 potentials and edges of a bulk crystal in our DFT code, 2 runs (5 to 10 atoms): 7 to 16 s each on 16 vCPUs (AMD EPYC, Intel Xeon).", "HSE06 band edges of a bulk crystal in our DFT code, 2 runs (5 to 10 atoms): 5 to 11 s each on 16 vCPUs (AMD EPYC).", "r²SCAN+rVV10 relaxation of a slab in our DFT code, 7 runs (100 to 225 atoms): 78 to 1,422 s each on 16 vCPUs (AMD EPYC, Intel Xeon).", "r²SCAN+rVV10 single point of a slab in our DFT code, 3 runs (225 atoms): 274 to 534 s each on 60 vCPUs (AMD EPYC, Intel Xeon).", "r²SCAN+rVV10 single point of a slab in our DFT code, 4 runs (100 to 125 atoms): 96 to 125 s each on 16 vCPUs (AMD EPYC, Intel Xeon)."]}